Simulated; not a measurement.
{"material": "Fm-3m GeTe(111) on P-42₁m BaSe₃(100)", "family": "junctions of semiconductors and insulators", "design": {"substrate": "BaSe3", "film": "GeTe Fm-3m", "fit": 1}, "method": "One abrupt interface between two stoichiometric slabs in vacuum, at 0 K, with the film strained to the substrate. Indices are on the axes of each space group's standard setting. Each crystal was relaxed beforehand in r²SCAN+rVV10 in VASP. The learned potential PET-MAD ranked its faces and endings, and with D3 chose the arrangement, and but for magnetic metals and some other magnets set the film's thinning and inner displacements and each slab's far face, which DFT holds as they are. r²SCAN+rVV10 in our DFT code (PAW, 480 eV, dipole correction) relaxed up to 6 Å on each side of the interface, and the same atoms of each slab alone, for up to three pairs of endings. The values are those of the pair with the highest work of separation less the cost of its two cuts, which is the potential's less what the bare slabs gain in DFT. Band edges are those of the unstrained bulk crystals in HSE06, plus any spin–orbit shift from r²SCAN in VASP, lined up by the atoms' potentials in each slab's middle, and followed to the interface along any field there.", "check_against_measurements": {"summary": "The valence offsets were compared with published measurements on 103 pairs, whatever face was measured, and the conduction offsets on 40, many of them derived from measured gaps. They were 0.91 and 0.93 eV off (root mean square). Half of the valence offsets were within 0.38 eV, but 19 missed by over 1 eV, and the worst by 3.9 eV. Sorted afterwards, those with a face that is said to be made neutral by a partly filled plane, or with a warning of a field, did no better than predicting no change, and those with a gap of over 6 eV were about 1.2 eV off. The work and the dipole are unchecked. About a fifth of the library was added after this comparison: most of its magnets, ordered alloys and semimetals, every crystal of over 24 atoms, and those with Pr, Nd or a noble gas.", "properties": {"valence offset": {"bar": "missed, with a mean error in a change of 0.92 eV, against a bar of 0.35 and 1.76 for predicting no change", "least_change_taken_as_resolved": "0.95 eV"}, "conduction offset": {"bar": "missed, with a mean error in a change of 0.70 eV, against a bar of 0.35 and 1.42 for predicting no change", "least_change_taken_as_resolved": "0.95 eV"}}}, "known_limit": "Our DFT code often warns that a k-mesh, which is shifted off Γ, lacks the crystal's symmetry. For 107 bulk crystals with that warning, the HSE06 gaps were within 0.1 eV of VASP's. Its effect on the slabs is untested.", "warnings": ["Spin–orbit coupling may close or invert GeTe's gap, which these edges don't allow for, so they may be out by a few tenths of an eV.", "Nothing tests how far the two crystals would react in time, or whether this interface could be grown. Other faces, endings or oxygen contents can give very different values."], "caution": "Some of these results are doubtful; see the notes after them.", "substrate": {"formula": "BaSe3", "space_group": "P-42_1m", "lattice_lengths_A": [7.308, 7.308, 4.229], "face": "(100)", "cells_in_the_ending": 1, "outer_planes_before_relaxing": "Se, BaSe at 1.4 Å, Se at 2.8 Å", "on_the_relaxed_bare_face": "each element's outermost atom lies at a depth of 0.0 Å for Se and 1.7 Å for Ba", "hse06_gap_eV": 1.86, "r2scan_rvv10_gap_without_spin_orbit_coupling_eV": 1.33, "spin_orbit_coupling_included": true, "bare_ionisation_energy_eV": 5.93, "bare_electron_affinity_eV": 4.07}, "film": {"formula": "GeTe", "space_group": "Fm-3m", "lattice_lengths_A": [5.945, 5.945, 5.945], "face": "(111)", "cells_in_the_ending": 2, "outer_planes_before_relaxing": "Ge, Te₂ at 1.7 Å", "on_the_relaxed_bare_face": "each element's outermost atom lies at a depth of 0.0 Å for Ge and 1.3 Å for Te", "note": "The lattice lengths are the unstrained crystal's, and the bare levels the strained film's.", "hse06_gap_eV": 0.28, "r2scan_rvv10_gap_without_spin_orbit_coupling_eV": 0.12, "spin_orbit_coupling_included": true, "bare_ionisation_energy_eV": 4.45, "bare_electron_affinity_eV": 4.17}, "fit": "2 cells of GeTe(111) on 1 of BaSe₃(100), with [10-1] along [001], in 30.9 Å² and 56 atoms; the film is strained by +0.6% and +0.4% in the plane and −0.3% along its normal", "values": {"valence_offset_eV": 1.83, "conduction_offset_eV": 0.25, "work_of_separation_J_per_m2": 0.59, "shortest_distance_across_A": 2.51, "interface_dipole_eV": 0.35, "alignment": "staggered (type II), with the lower conduction edge in BaSe₃ and the higher valence edge in GeTe"}, "standard_errors": {"valence_offset_eV": 0.2, "conduction_offset_eV": 0.2, "interface_dipole_eV": 0.2}, "definitions": {"valence_offset_eV": "The film's valence edge less the substrate's.", "conduction_offset_eV": "The film's conduction edge less the substrate's.", "work_of_separation_J_per_m2": "The energy to part the interface into two relaxed slabs, with the film still strained.", "shortest_distance_across_A": "The shortest distance between an atom of the substrate and one of the film.", "interface_dipole_eV": "How far joining raises the film's levels against the substrate's, from where a common vacuum level puts them.", "standard_errors": "Rough allowances for tied endings, a field in a slab, charge in r²SCAN's bands or a semimetal's gap on the k-mesh. They aren't statistical, and leave out the method's own error."}, "search": ["the learned potential PET-MAD, with D3's dispersion, relaxed 32 placings, and has a work of separation of 0.66 J/m² for this one", "BaSe₃ ends, before relaxing and in one cell of its face, in Se, BaSe at 1.4 Å, Se at 2.8 Å", "GeTe(111) is made neutral by a partly filled outer plane, and ends, before relaxing and in 2 cells of its face, in Ge, Te₂ at 1.7 Å"], "other_endings": [], "bonding": "shortest distance across 2.51 Å (Ge–Se, the film's atom first); contacts within 1.17 times their covalent radii and 0.7 Å of both atoms' shortest: Ge–Se 6.5 per nm² at 2.51–2.60 Å, Te–Se 3.2 per nm² at 2.64 Å", "structure": {"cell_A": [[4.229, 0.0, 0.0], [0.0, 7.308, 0.0], [0.0, 0.0, 64.0]], "symbols": "Se Ba Se Se Se Ba Se Se Se Ba Se Se Se Ba Se Se Se Ba Se Se Se Ba Se Se Se Ba Se Se Ge Te Te Ge Ge Te Te Ge Ge Te Te Ge Ge Te Te Ge Ge Te Te Ge Ge Te Te Ge Ge Te Te Ge", "substrate_atoms": 28, "positions_from_the_learned_potential_A": [[2.11, 2.01, 7.19], [0.02, 0.09, 8.89], [0.78, 3.45, 8.48], [2.08, 4.96, 9.88], [2.17, 1.46, 10.97], [0.02, 3.71, 12.28], [3.5, 0.04, 12.36], [2.17, 5.91, 13.71], [2.06, 2.26, 14.57], [0.0, 0.0, 15.96], [0.72, 3.65, 15.96], [2.06, 5.05, 17.36], [2.17, 1.4, 18.22], [0.0, 3.65, 19.62], [3.5, 0.0, 19.62], [2.17, 5.91, 21.01], [2.06, 2.26, 21.87], [0.0, 0.0, 23.27], [0.72, 3.65, 23.27], [2.06, 5.05, 24.67], [2.17, 1.4, 25.53], [4.22, 3.65, 26.86], [3.47, 7.28, 26.93], [2.19, 5.84, 28.39], [2.03, 2.31, 29.14], [0.06, 0.13, 30.3], [0.86, 3.71, 30.7], [2.29, 6.14, 32.53], [2.87, 2.42, 56.81], [0.76, 3.65, 55.45], [2.87, 0.05, 55.43], [0.75, 1.15, 53.9], [2.86, 4.77, 53.38], [2.87, 2.46, 51.83], [0.75, 6.07, 51.91], [2.86, 7.27, 50.16], [0.75, 3.62, 50.16], [0.75, 1.18, 48.44], [2.86, 4.83, 48.44], [0.75, 6.05, 46.73], [2.86, 2.4, 46.73], [2.86, 7.27, 45.02], [0.75, 3.62, 45.02], [2.86, 4.83, 43.31], [0.75, 1.18, 43.31], [0.75, 6.05, 41.6], [2.86, 2.4, 41.6], [0.75, 3.62, 39.89], [2.86, 7.27, 39.89], [2.89, 4.78, 38.23], [0.79, 1.19, 38.28], [2.66, 2.52, 36.53], [0.85, 6.07, 36.3], [0.74, 3.63, 34.87], [2.95, 0.04, 34.78], [2.49, 3.64, 32.66]], "relaxed_positions_A": [[2.11, 2.01, 7.19], [0.02, 0.09, 8.89], [0.78, 3.45, 8.48], [2.08, 4.96, 9.88], [2.17, 1.46, 10.97], [0.02, 3.71, 12.28], [3.5, 0.04, 12.36], [2.17, 5.91, 13.71], [2.06, 2.26, 14.57], [0.0, 0.0, 15.96], [0.72, 3.65, 15.96], [2.06, 5.05, 17.36], [2.17, 1.4, 18.22], [0.0, 3.65, 19.62], [3.5, 0.0, 19.62], [2.17, 5.91, 21.01], [2.06, 2.26, 21.87], [0.0, 0.0, 23.27], [0.72, 3.65, 23.27], [2.06, 5.05, 24.67], [2.17, 1.4, 25.53], [4.22, 3.66, 26.92], [3.49, 7.28, 26.91], [2.19, 5.9, 28.38], [2.05, 2.32, 29.11], [0.06, 0.19, 30.35], [0.87, 3.72, 30.66], [2.26, 6.15, 32.47], [2.85, 2.4, 56.82], [0.74, 3.63, 55.45], [2.85, 0.03, 55.43], [0.74, 1.13, 53.9], [2.84, 4.75, 53.38], [2.85, 2.44, 51.83], [0.74, 6.05, 51.92], [2.85, 7.25, 50.16], [0.73, 3.6, 50.16], [0.73, 1.16, 48.45], [2.85, 4.82, 48.45], [0.73, 6.03, 46.74], [2.85, 2.38, 46.74], [2.85, 7.25, 45.03], [0.73, 3.6, 45.03], [2.85, 4.82, 43.32], [0.73, 1.16, 43.32], [0.73, 6.03, 41.61], [2.85, 2.38, 41.61], [0.73, 3.6, 39.9], [2.85, 7.25, 39.9], [2.86, 4.77, 38.18], [0.78, 1.16, 38.25], [2.6, 2.47, 36.56], [0.87, 6.06, 36.28], [0.74, 3.64, 34.82], [2.94, 0.03, 34.73], [2.5, 3.66, 32.68]], "largest_force_eV_per_A": 0.025}, "notes_on_the_results": {"warnings": ["GeTe's bare levels, and so the dipole, are those of its partly filled plane, and may be far from a real surface's. So may the line-up, where the crystals hardly bond.", "In r²SCAN's narrower gaps the two crystals' bands overlap, so charge that passes between them may make the offsets too small.", "The joined cell has rearranged, moving an atom of Se in BaSe₃ by 1.2 Å and an atom of Ge in GeTe by 1.3 Å, and another search could end elsewhere.", "The crystals have begun to react or mix, and the values include that. These atoms have lost at least half of their shortest bonds to their own crystal, and are bonded to the other: 2 Se of BaSe₃ (from Se to Ge)."]}, "run_times": ["structure search with the learned potential PET-MAD and D3 (56 atoms): 97 s on 16 vCPUs (AMD EPYC).", "r²SCAN+rVV10 potentials and edges of a bulk crystal in our DFT code, 2 runs (2 to 8 atoms): 3 to 6 s each on 16 vCPUs (AMD EPYC).", "HSE06 band edges of a bulk crystal in our DFT code, 2 runs (2 to 8 atoms): 5 to 23 s each on 16 vCPUs (AMD EPYC).", "r²SCAN+rVV10 relaxation of a slab in our DFT code, 3 runs (28 to 56 atoms): 41 to 241 s each on 16 vCPUs (Intel Xeon).", "r²SCAN+rVV10 single point of a slab in our DFT code, 3 runs (28 to 56 atoms): 44 to 186 s each on 16 vCPUs (Intel Xeon)."]}